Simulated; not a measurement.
{"reaction": "BCl3 + HBr → BBrCl2 + HCl", "what": "Protolysis in the gas: the Br of HBr takes the place of Cl on B, and that leaves with its H.", "about": "One reaction of two uncharged molecules in the gas. The first is a precursor for atomic layer or chemical vapour deposition, a fragment of one or the product of its earlier exchanges, and the other a co-reactant, etchant, by-product or radical that it may meet. Such reactions run where doses overlap, and are only analogues of those on a surface. The reaction was listed by rule, so the same pair may react faster in another way, and its molecules may never have been made. Each is taken as a monomer, though some, such as BH3 and many of Al's, dimerise. Formulas show which atoms are joined, and no multiple bonds.", "method": {"program": "PySCF 2.15.1, in Gaussian basis sets with density fitting. Elements beyond Kr have scalar-relativistic core potentials, and lighter ones no relativity.", "search": "The learned potential OrbMol-v2 searched each molecule's shapes, conformers and spins. It sought the path from random guesses with the bonds half made, and by drawing the free molecules together, and followed each saddle down on both sides. Isomers of one complex are taken to interconvert freely.", "structures": "The lowest few forms of each molecule and the lowest path's saddles were relaxed in ωB97X-D3(BJ), in def2-TZVP with def2-SVP on C and H. So were that path's intermediates, and the reactants' complex and the deepest one where the potential binds them by over 34 kJ/mol, in one whole spin. That functional also gave the harmonic vibrations (by finite differences), the dipoles, the Mayer bond orders and the Hirshfeld charges, whose free atoms are spherical, spin-restricted Hartree–Fock ones.", "energies": "Single points on those structures in def2-TZVPD, with no counterpoise correction. ωB97M-V is the main method, and each molecule has the spin that is lowest in it. Open shells are unrestricted, and so is a singlet saddle, pair's complex or molecule with a partly filled d shell, where ωB97X-D3(BJ) finds that lower. Those states were tested for stability only in that functional, from which the others start. The d⁰ molecules of Cr, Ru and Os were tested too, unless a doubt says otherwise, but are taken as open shells only where all four functionals prefer that by 8 kJ/mol or more, since exact exchange favours it. Other singlet molecules are restricted and untested. r²SCAN has no exact exchange, and usually puts barriers too low. Spin–orbit coupling is left out, but for the levels of free O, OH and halogen atoms, which are from separate first-order PBE0 runs in our DFT code.", "CCSD(T)": "On restricted Hartree–Fock orbitals with a frozen core, in def2-TZVPP, plus MP2's change on going to def2-QZVPP. It isn't extrapolated to a complete basis. Transition metals' outer s and p shells, and the d shells of Ga to Br and In to I, are correlated in these valence bases with no counterpoise correction, which overbinds their saddles and complexes (by up to 26 kJ/mol, or 39%, in a few tests in MP2).", "thermal_terms": "Ideal gases at 1 bar, of rigid rotors with unscaled harmonic vibrations, each in one conformer. The entropy of modes under about 100 cm⁻¹ is damped by Grimme's formula. All the methods share these terms.", "rates": "Transition-state theory from the free reactants over each saddle, with Eckart's tunnelling. That is in series with their meeting, as hard spheres 5 Å across, and with the products' parting, by detailed balance with such a meeting (or for a single product, with its falling apart at kT/h). They're forward rates, in the limit of high pressure, with any complex in a steady state. An error of 10 kJ/mol changes one eightfold at 300 °C. The shared entropies' error can be tenfold too, and isn't in the spread."}, "known_errors": ["Against measurements on small molecules, ωB97M-V missed three of our five marks. Its reaction enthalpies are off by 7 kJ/mol on average (8%) in 27 cases with no transition metal, which passed, and by 20 (24%) in 14 with one, which missed. Its 16 rates of abstraction are off threefold on average, which passed. Its 12 other rates are off twentyfold, and their changes between like cases by 106%, which missed. The worst are its only two of transition metals: Ti(NMe2)4 with NH3 is ten million times too slow, for no known reason, and Fe(CO)4 with H2, which changes spin, 20,000 times too fast. Its 20 activation energies are off by 7 kJ/mol (42%), which missed. In that order CCSD(T), which lacks that Ti case, is off by 6%, 16%, elevenfold, eightfold and 21%. Four more cases have no calculated rate. Nearly all the rates are of silanes and germanes, and none is of Mo, W, Ru, Rh or Ir, nor of an exchange between centres, a silylation, an addition to an oxo or a transfer of O.", "In 47 random cases with a rate, most of them small, a separate search from other random starts gave one over ten times higher in 1 (2%), by 300,000 times, and over ten times lower in 2.", "DFT refines only the potential's lowest saddle for a stage, unless that fails. "], "molecules": {"BCl3": {"spin": "singlet", "reacting_bonds": ["B–Cl 1.74 Å, order 1.33"], "charges_e": ["B +0.16"], "dipole_D": 0.0, "symmetry_number": 6}, "HBr": {"spin": "singlet", "reacting_bonds": ["H–Br 1.42 Å, order 0.99"], "dipole_D": 0.95, "symmetry_number": 1}, "BBrCl2": {"spin": "singlet", "reacting_bonds": ["B–Br 1.90 Å, order 1.34"], "charges_e": ["B +0.14"], "dipole_D": 0.05, "symmetry_number": 2}, "HCl": {"spin": "singlet", "reacting_bonds": ["H–Cl 1.28 Å, order 0.99"], "dipole_D": 1.26, "symmetry_number": 1}}, "reaction_enthalpy_at_298_K_kJ_mol": {"ωB97M-V": 12.4, "PW6B95-D3(BJ)": 11.7, "PBE0-D3(BJ)": 10.8, "r²SCAN-D4": 12.0, "CCSD(T)": 9.0, "range": "3.4 kJ/mol, 30% of their mean size", "signs": "agree"}, "of_which_zero_point_kJ_mol": 0.4, "reaction_entropy_at_298_K_J_mol_K": 8.9, "ωB97M-V_reaction_free_energy_at_1_bar_kJ_mol": {"100 °C": 9.1, "200 °C": 8.2, "300 °C": 7.3, "400 °C": 6.3}, "paths": [{"whole_spin": "singlet", "tries": 192, "path": "The lowest found. A lower one may exist.", "stages": [{"saddle_between": "the reactants' complex and the products' complex, by descents in DFT", "imaginary_mode_cm-1": "902i", "enthalpy_over_the_free_reactants_at_298_K_kJ_mol": {"ωB97M-V": 96.3, "PW6B95-D3(BJ)": 91.2, "PBE0-D3(BJ)": 76.2, "r²SCAN-D4": 76.1, "CCSD(T)": 98.4, "range": "22.3 kJ/mol, 25% of their mean size", "signs": "agree"}, "of_which_zero_point_kJ_mol": -3.6, "entropy_at_298_K_J_mol_K": -134.9, "parting": ["B–Cl 1.98 Å, order 0.83", "H–Br 1.69 Å, order 0.48"], "forming": ["B–Br 2.17 Å, order 0.80", "H–Cl 1.56 Å, order 0.45"], "charge_on_the_first_reactants_atoms_e": -0.11, "structure_Å": "Cl 0.00 0.00 0.00; B -1.65 0.61 0.05; Cl -2.97 -0.49 0.46; Cl -1.76 2.27 1.13; Br -2.11 1.70 -1.78; H -2.05 2.61 -0.36"}]}], "rates": {"°C": [100, 200, 300, 400], "log10_rate_constant_cm3_per_molecule_and_s": {"ωB97M-V": [-26.7, -23.7, -21.8, -20.3], "PW6B95-D3(BJ)": [-26.0, -23.2, -21.3, -19.9], "PBE0-D3(BJ)": [-23.9, -21.5, -19.9, -18.8], "r²SCAN-D4": [-23.9, -21.5, -19.9, -18.8], "CCSD(T)": [-27.0, -24.0, -22.0, -20.5], "range": [3.1, 2.5, 2.1, 1.7]}, "ωB97M-V_log10_chance_per_collision": [-17.2, -14.3, -12.4, -11.0], "ωB97M-V_limited_at_300_°C_by": "a saddle", "ωB97M-V_tunnelling_factor_at_the_highest_saddle": [1.8, 1.4, 1.3, 1.2]}, "run_times": ["search over shapes, conformers and spins, with the learned potential OrbMol-v2, 4 runs (2 to 4 atoms): 10 to 14 s each on 4 vCPUs (AMD EPYC).", "ωB97X-D3(BJ) relaxations and vibrations, and single points in four functionals, in PySCF, 3 runs (2 to 4 atoms): 8 to 66 s each on 4 vCPUs (AMD EPYC).", "ωB97X-D3(BJ) relaxations and vibrations, and single points in four functionals, in PySCF (4 atoms): 57 s on 8 vCPUs (AMD EPYC).", "search for a reaction's path, with the learned potential OrbMol-v2, 2 runs (6 atoms): 85 to 161 s each on 16 vCPUs (AMD EPYC).", "ωB97X-D3(BJ) saddle search and vibrations, and single points in four functionals, in PySCF (6 atoms): 450 s on 8 vCPUs (AMD EPYC).", "CCSD(T) in a triple-zeta basis, and MP2 in that and a quadruple-zeta one, in PySCF, 2 runs (4 to 6 atoms): 47 to 246 s each on 8 vCPUs (AMD EPYC).", "CCSD(T) in a triple-zeta basis, and MP2 in that and a quadruple-zeta one, in PySCF, 3 runs (2 to 4 atoms): 4 to 63 s each on 4 vCPUs (AMD EPYC)."]}